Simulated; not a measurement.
{"formula": "FrHF3", "space_group": "P2_1/c", "property": "relaxed structure and formation energy", "method": {"name": "r²SCAN", "program": "dft", "known_error": "On oxides and halides in our tests, it missed measured formation enthalpies by 0.07 eV per atom and volumes by 1% on average."}, "notes": ["The values with spin–orbit coupling rest on a further run, with no atom moved. All the others leave it out.", "The hull is built from a list of measured and predicted phases of these elements, in the same method. Most of those were relaxed by a learned potential and then loosely by DFT, which in a few left the potential's cell as it was.", "The formation energy leaves out zero-point energy, which matters with so much hydrogen.", "A label such as F1 counts that element's sites, in the structure's order.", "The formation energy is relative to bcc Fr (a calculated form, as the solid has never been made), H₂ molecules and F₂ molecules.", "Our list of phases has no other structure of this formula, so none was compared.", "Nearly all the compounds of Fr from which the hull is built are copies of like elements' compounds, so a missing competing phase is likelier than usual.", "Francium has no stable isotope, so this crystal is radioactive.", "The gap of a halide in r²SCAN is typically 25 to 35% too narrow, by our tests.", "With spin–orbit coupling a gap in r²SCAN is usually too narrow, so it needn't be nearer the real one than the gap without."], "structure": {"cell": {"a": 5.462, "b": 7.426, "c": 10.682, "beta": 110.84}, "sites": [["Fr", "4e", 0.2226, 0.2267, 0.1438], ["H", "4e", 0.201, 0.7221, 0.1446], ["F", "4e", 0.1066, 0.6295, 0.1882], ["F", "4e", 0.3106, 0.6716, 0.5939], ["F", "4e", 0.4511, 0.5845, 0.0231]], "relaxed_in": "r²SCAN", "before_relaxation": {"source": "a guess, made by putting other elements into another crystal's structure, with its cell estimated from like compounds, by learned potentials and a fit to DFT's volumes", "space_group": "P2_1/c", "cell": {"a": 5.916, "b": 7.146, "c": 10.076, "beta": 111.2}, "sites": [["Fr", "4e", 0.2256, 0.242, 0.1463], ["H", "4e", 0.1807, 0.7317, 0.1436], ["F", "4e", 0.0631, 0.6375, 0.1748], ["F", "4e", 0.305, 0.6633, 0.6011], ["F", "4e", 0.4505, 0.5882, 0.025]]}}, "values": {"formation_energy_eV_per_atom": -1.899, "energy_above_hull_meV_per_atom": 15, "band_gap_eV": 2.66, "gap_is_direct": false, "least_direct_gap_eV": 2.68, "density_g_per_cm3": 4.61, "volume_Å3_per_atom": 20.24, "magnetic_order": "none", "formation_energy_with_spin_orbit_eV_per_atom": -1.898, "band_gap_with_spin_orbit_eV": 2.49, "least_direct_gap_with_spin_orbit_eV": 2.49, "dimensions_of_bonding": 3, "is_polar": false, "nearest_neighbours_Å": {"H–F": 1.06, "F–F": 1.51, "Fr–F": 3.04}, "neighbours": {"Fr": "10 F at 3.04 to 3.53 Å [1 more F at 3.74 Å]", "H": "2 F at 1.06 and 1.23 Å (180° apart)", "F1": "1 H at 1.06 Å and 4 Fr (2 at 3.04 to 3.13 and 2 at 3.52 to 3.53 Å, the nearest two 121° apart)", "F2": "1 H at 1.23 Å and 3 Fr (1 at 3.07 and 2 at 3.14 Å)", "F3": "1 F at 1.51 Å and 3 Fr (1 at 3.25, 1 at 3.38 and 1 at 3.53 Å)"}, "lowest_mixture_of_other_formulas": [{"formula": "FrH2F3", "space_group": "P2_12_12_1", "share_of_atoms": 0.6, "formation_energy_eV_per_atom": -2.173, "structure_is_by_analogy": true}, {"formula": "FrF3", "space_group": "P2_12_12_1", "share_of_atoms": 0.4, "formation_energy_eV_per_atom": -1.526, "structure_is_by_analogy": true}], "energy_above_that_mixture_meV_per_atom": 15}, "notes_on_the_results": {"notes": ["DFT reaches this structure both by itself and after a learned potential has taken the relaxation's first steps. No distortion of lower symmetry was looked for, except any that an order of spins or orbitals brings, so the crystal may be unstable against one.", "No moments survive from a start with parallel spins.", "The band gap is indirect, from a point near k = (0.49, 0.44, 0) to the zone-boundary point k = (0.5, 0, 0). The least direct gap lies at a point near k = (0.5, 0.43, 0). Here k is in the reciprocal axes of the conventional cell."]}, "run_times": {"relaxation_and_ground_state": ["The learned potential PET-MAD, first guess at the structure, which DFT may not use (20 atoms): 12 s on 4 vCPUs (Intel Xeon).", "r²SCAN single point, 3 runs (20 atoms): from 27 s (16 k-points) to 91 s (30 k-points, spin-polarised) on 4 vCPUs (Intel Xeon), summing to 3.3 min.", "r²SCAN single point (20 atoms, 96 k-points): 21 s on 16 vCPUs (Intel Xeon).", "r²SCAN relaxation, 3 runs (20 atoms): from 14 s (16 k-points, 2 steps) to 72 s (30 k-points, 13 steps) on 16 vCPUs (Intel Xeon), summing to 2.3 min.", "r²SCAN single point with band energies, 3 runs (20 atoms, 24 k-points): from 17 s (bands at 27 k-points) to 33 s (bands at 70 k-points) on 16 vCPUs, summing to 71 s.", "r²SCAN+SOC single point with band energies, 2 runs (20 atoms, 16 k-points): 86 s (bands at 15 k-points) and 15 min (with a search for the band edges over many further k-points) on 16 vCPUs.", "Together these used 5.5 vCPU-hours."]}}